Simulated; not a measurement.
{"formula": "CsCaCuH4", "space_group": "P2_1/m", "property": "orbital make-up of the electronic states", "method": {"name": "r²SCAN, with Löwdin's projections of the states", "program": "our DFT code", "known_error": "In our tests on 61 crystals, our DFT code and VASP agreed within 0.05 eV on a centre and 1 point on a share nine times in ten, but another choice of orbitals often changes a share by 10 to 60% of itself, and typically moves a centre by 0.1 eV, or by 0.3 for an early metal's d and 0.7 for a metal's p."}, "notes": ["Our DFT code projects the states on free atoms' orbitals, made orthogonal by Löwdin's method, and our own script averages over energy, so counts and shares are approximate.", "A shell's centre is the mean energy of the middle 80% of its filled states, over all its element's atoms, and its marks are the means around their 10% and 90% points. Its count includes its share of the bonds, so a formally empty shell has one too.", "Energies are from the valence-band top, and states are counted down to −12 eV, or −17 for Cs 5p. A shell may have gaps between its marks, so its centre is a mean and needn't be a level. Weight in a distant band can pull a mark far out, and the centre too.", "The shares of the highest filled and the lowest empty state are means over any states that are degenerate with them. Those within 0.3 eV can differ, since a flatter band nearby can outweigh that state.", "The empty d shell of Ca is projected on for the shares, and not for the counts.", "The empty d shell of Cs isn't projected on, so the other atoms' shares take in part of that weight.", "The d shell of Ca is wide enough to take in part of the neighbours' states, so its weight in the filled states can be too high.", "These states are calculated without spin–orbit coupling, which would split Cs 5p.", "The remaining notes are on the crystal's structure and ground state.", "The gap in r²SCAN is typically 20 to 30% too narrow, by our tests."], "caution": "Some of these results are doubtful; see the notes after them.", "values": {"filled_shells": {"Cs 5p": {"electrons_per_atom": 6.0, "centre_eV": -8.83, "lower_mark_eV": -9.3, "upper_mark_eV": -8.3}, "Cu 3d": {"electrons_per_atom": 9.8, "centre_eV": -1.79, "lower_mark_eV": -3.5, "upper_mark_eV": -0.4}, "H 1s": {"electrons_per_atom": 1.5, "centre_eV": -2.86, "lower_mark_eV": -5.2, "upper_mark_eV": -0.4}}, "shares_within_0.3_eV_of_the_valence_band_top_percent": {"Cu 3d": 49, "H 1s": 35, "Ca 3d": 10, "the rest": 6}, "shares_within_0.3_eV_of_the_conduction_band_bottom_percent": {"Ca 3d": 29, "H 1s": 2, "Cu 3d": 1, "the rest": 69}, "shares_of_the_highest_filled_state_percent": {"Cu 3d": 45, "H 1s": 39, "Ca 3d": 10, "the rest": 6}, "shares_of_the_lowest_empty_state_percent": {"Ca 3d": 36, "H 1s": 1, "Cu 3d": 1, "the rest": 62}}, "structure": {"cell": {"a": 5.255, "b": 5.468, "c": 8.066, "beta": 98.73}, "sites": [["Cs", "2e", 0.2436, 0.25, 0.4047], ["Ca", "2e", 0.7178, 0.25, 0.9823], ["Cu", "2e", 0.1932, 0.25, 0.8323], ["H", "2e", 0.1871, 0.25, 0.0323], ["H", "2e", 0.9049, 0.25, 0.7314], ["H", "4f", 0.3673, 0.0154, 0.7985]], "relaxed_in": "r²SCAN", "starting_structure": "a guess, made by putting other elements into another crystal's structure, and relaxing or resizing it with learned potentials"}, "ground_state": {"method": "r²SCAN", "program": "our DFT code", "energy_above_hull_meV_per_atom": 0, "magnetic_order": "none"}, "notes_on_the_results": {"notes": ["The highest energy at which Cs 5p holds most of the states is −8.40 eV, and the next band begins 2.15 eV above that.", "The rest of the states lies in shells that aren't named, such as most elements' outer s, or in no orbital, as between the atoms. At the conduction-band bottom it is so large that the named shells are a poor description. Most metals' empty p shells aren't projected on, so their neighbours' counts and shares take in part of that weight."]}, "run_times": {"this_property": ["Our DFT code, r²SCAN single point with density of states, 2 runs (14 atoms, 100 k-points, 770-point k-mesh for the density of states): 28 to 38 s each on 16 vCPUs (Intel Xeon).", "Of these, the runs added for the analysis of the shells (methods run: r²SCAN) used 7.5 vCPU-minutes.", "Of these, the runs added for the analysis of the band edges (methods run: r²SCAN) used 10 vCPU-minutes.", "A calculation may also rest on runs that weren't added for it."]}}